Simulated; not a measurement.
{"formula": "Fr2Be3S4", "space_group": "Ibam", "property": "band gap", "method": {"name": "HSE06, without phonons or spin–orbit coupling, but for the values that name the coupling", "program": "dft", "known_error": "In our tests on 150 semiconductors to which it gave 1 to 4 eV, HSE06 missed the measured gap by 0.3 eV on average, and was up to about 1 eV too narrow in ionic ones."}, "notes": ["The change that spin–orbit coupling makes to the gap is from HSE06 made self-consistent with it.", "In our tests on 16 gaps under 4 eV, HSE06 with the coupling was 0.2 eV narrower than measured on average, and it can be 1 eV narrower in an ionic crystal.", "Coordinates of k are in the reciprocal axes of the conventional cell.", "The remaining notes are on the crystal's structure and ground state.", "Nearly all the compounds of Fr from which the hull is built are copies of like elements' compounds, so a missing competing phase is likelier than usual."], "structure": {"cell": {"a": 5.408, "b": 10.66, "c": 14.108}, "sites": [["Fr", "8j", 0.2398, 0.3772, 0], ["Be", "4a", 0, 0, 0.25], ["Be", "8g", 0, 0.2646, 0.25], ["S", "16k", 0.2228, 0.1336, 0.1715]], "relaxed_in": "r²SCAN", "starting_structure": "a guess, made by putting other elements into another crystal's structure, with its cell estimated from like compounds, by learned potentials and a fit to DFT's volumes"}, "values": {"band_gap_eV": 3.9, "gap_type": "indirect", "valence_top_at": "Γ", "conduction_bottom_at": "zone-boundary point k = (0, 0, 1)", "least_direct_gap_eV": 3.99, "least_direct_gap_at": "zone-boundary point k = (0, 0, 1)", "band_gap_with_spin_orbit_eV": 3.82, "least_direct_gap_with_spin_orbit_eV": 3.99}, "ground_state": {"method": "r²SCAN", "program": "dft", "energy_above_hull_meV_per_atom": 0, "band_gap_eV": 3.4, "band_gap_with_spin_orbit_eV": 3.33, "magnetic_order": "none"}, "run_times": {"this_property": ["HSE06 single point with band energies (18 atoms, 24 k-points, bands at 2 k-points): 16 s on 32 vCPUs (Intel Xeon).", "HSE06 single point (18 atoms, 12 k-points): 16 s on 16 vCPUs (Intel Xeon).", "HSE06+SOC single point (18 atoms, 12 k-points): 5.3 min on 32 vCPUs (Intel Xeon).", "Together these used 3.0 vCPU-hours."]}}